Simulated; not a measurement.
{"formula": "SiTe2", "space_group": "P2_1/c", "property": "band gap", "method": {"name": "HSE06, without phonons or spin–orbit coupling, but for the values that name the coupling", "program": "dft", "known_error": "In our tests on 150 semiconductors to which it gave 1 to 4 eV, HSE06 missed the measured gap by 0.3 eV on average, and was up to about 1 eV too narrow in ionic ones."}, "notes": ["HSE06's band edges were sought on its k-mesh, at points where the ground state's bands lie at or near their edges, and where its own levels pointed to a narrower gap. So a place that symmetry doesn't fix is usually taken from those bands, and is only rough.", "The change that spin–orbit coupling makes to the gap is from HSE06 made self-consistent with it.", "HSE06's band edges weren't searched for again with the coupling, so its gap with that may really be narrower.", "In our tests on 16 gaps under 4 eV, HSE06 with the coupling was 0.2 eV narrower than measured on average, and it can be 1 eV narrower in an ionic crystal.", "Coordinates of k are in the reciprocal axes of the conventional cell."], "caution": "The crystal's structure or ground state is in some doubt; see the notes after the results.", "values": {"band_gap_eV": 1.41, "gap_type": "indirect", "valence_top_at": "Γ", "conduction_bottom_at": "near k = (0.42, 0, −0.47)", "least_direct_gap_eV": 1.7, "least_direct_gap_at": "near k = (0.42, 0, −0.47)", "band_gap_with_spin_orbit_eV": 1.24, "least_direct_gap_with_spin_orbit_eV": 1.7}, "structure": {"cell": {"a": 6.59, "b": 18.737, "c": 6.62, "beta": 95.35}, "sites": [["Si", "4e", 0.1208, 0.0651, 0.1188], ["Si", "4e", 0.3571, 0.1964, 0.3582], ["Te", "4e", 0.0121, 0.0499, 0.7449], ["Te", "4e", 0.017, 0.6816, 0.2551], ["Te", "4e", 0.4818, 0.1867, 0.7288], ["Te", "4e", 0.4954, 0.0794, 0.2362]], "relaxed_in": "r²SCAN+rVV10", "starting_structure": "a guess, made by putting other elements into another crystal's structure, and relaxing or resizing it with learned potentials"}, "ground_state": {"method": "r²SCAN+rVV10", "program": "dft", "energy_above_hull_meV_per_atom": 9, "band_gap_eV": 1.02, "band_gap_with_spin_orbit_eV": 0.87, "magnetic_order": "none"}, "notes_on_the_results": {"notes": ["The remaining notes are on the crystal's structure and ground state.", "The crystal lies 9 meV per atom above another structure of this formula, one built by analogy with a form of SiS₂, in space group P2_1/c too, whose strongest bonds, judged by their lengths, form a three-dimensional network.", "The ground state's band edges weren't searched for again with spin–orbit coupling, so its gap with that may be too wide."]}, "run_times": {"this_property": ["HSE06 single point with band energies, 2 runs (24 atoms): 28 s (9 k-points, bands at 2 k-points) and 45 s (12 k-points, bands at 7 k-points) on 32 vCPUs (AMD EPYC).", "HSE06+SOC single point with band energies (24 atoms, 9 k-points, bands at 2 k-points): 2.4 min on 32 vCPUs (AMD EPYC).", "Together these used 1.9 vCPU-hours."]}}